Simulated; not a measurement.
{"formula": "CdP15", "space_group": "P-1", "property": "electric field gradients and quadrupole couplings", "method": {"name": "r²SCAN+rVV10", "program": "dft", "known_error": "In our tests on 74 crystals, 83 quadrupole couplings of various elements lay typically 10% from the measured ones, and within 25% four times in five, though small ones can be far off."}, "notes": ["The gradients are for atoms at rest. Vzz is the tensor's principal value of largest size. A site's number counts its element's sites in the structure's order."], "caution": "Some of these results are doubtful; see the notes after them.", "values": {"sites": {"Cd": {"Vzz_1e21_V_per_m2": -14.7, "asymmetry": 0.65, "Vzz_axis": "at 23° to its shortest bond (to P)"}, "P1": {"Vzz_1e21_V_per_m2": -8.87, "asymmetry": 0.2}, "P2": {"Vzz_1e21_V_per_m2": -6.8, "asymmetry": 0.12}, "P3": {"Vzz_1e21_V_per_m2": -8.37, "asymmetry": 0.5}, "P4": {"Vzz_1e21_V_per_m2": -8.02, "asymmetry": 0.21}, "P5": {"Vzz_1e21_V_per_m2": -7.84, "asymmetry": 0.26}, "P6": {"Vzz_1e21_V_per_m2": -8.69, "asymmetry": 0.4}, "P7": {"Vzz_1e21_V_per_m2": -8.19, "asymmetry": 0.58}, "P8": {"Vzz_1e21_V_per_m2": -8.17, "asymmetry": 0.3}, "P9": {"Vzz_1e21_V_per_m2": -5.14, "asymmetry": 0.97}, "P10": {"Vzz_1e21_V_per_m2": -7.87, "asymmetry": 0.24}, "P11": {"Vzz_1e21_V_per_m2": -8.74, "asymmetry": 0.98}, "P12": {"Vzz_1e21_V_per_m2": -7.41, "asymmetry": 0.18}, "P13": {"Vzz_1e21_V_per_m2": -9.22, "asymmetry": 0.15}, "P14": {"Vzz_1e21_V_per_m2": -7.11, "asymmetry": 0.39}, "P15": {"Vzz_1e21_V_per_m2": -8.37, "asymmetry": 0.29}}}, "structure": {"cell": {"a": 7.021, "b": 9.038, "c": 11.041, "alpha": 100.28, "beta": 99.5, "gamma": 106.57}, "sites": [["Cd", "2i", 0.1948, 0.2738, 0.5125], ["P", "2i", 0.0681, 0.4534, 0.2316], ["P", "2i", 0.0428, 0.8426, 0.3413], ["P", "2i", 0.1079, 0.2444, 0.8643], ["P", "2i", 0.1165, 0.6507, 0.6416], ["P", "2i", 0.1746, 0.8249, 0.0675], ["P", "2i", 0.1683, 0.502, 0.909], ["P", "2i", 0.2031, 0.0749, 0.1416], ["P", "2i", 0.2534, 0.689, 0.3519], ["P", "2i", 0.2631, 0.0715, 0.3481], ["P", "2i", 0.2623, 0.8857, 0.7754], ["P", "2i", 0.3768, 0.5595, 0.6394], ["P", "2i", 0.4227, 0.7738, 0.214], ["P", "2i", 0.4542, 0.5768, 0.842], ["P", "2i", 0.4254, 1, 0.6468], ["P", "2i", 0.4954, 0.1665, 0.0892]], "relaxed_in": "r²SCAN+rVV10", "starting_structure": "a guess, made by putting other elements into another crystal's structure, and relaxing or resizing it with learned potentials"}, "ground_state": {"method": "r²SCAN+rVV10", "program": "dft", "energy_above_hull_meV_per_atom": 58, "magnetic_order": "none"}, "notes_on_the_results": {"notes": ["At P1, P2, P3, P4, P5, P6, P7, P8, P9, P10, P11, P12, P13, P14 and P15, a coarser mesh of k-points may change the gradient by up to a quarter, or by 0.04 × 10²¹ V/m² where it is small.", "Where the asymmetry is near 1, Vzz's sign and axis say little.", "The remaining notes are on the crystal's structure and ground state.", "The crystal's relaxation moved far from the starting structure.", "The ground state's Fermi level lies about 0.6 eV above a gap of about 0.9 eV, with 2 electrons between them for every 32 atoms."]}, "run_times": {"this_property": ["r²SCAN+rVV10 single point with electric field gradients, 2 runs (32 atoms): 33 s (96 k-points) and 43 s (168 k-points) on 16 vCPUs (Intel Xeon)."]}}